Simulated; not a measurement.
{"property": "nucleation of a metal on a surface: a small cluster, flat against heaped", "metal": "Au", "atoms": 2, "substrate": "bare β-Si₃N₄(0001)", "series": ["Au clusters on bare β-Si₃N₄(0001), by the number of atoms", "Clusters of 2 atoms on bare β-Si₃N₄(0001), by the metal", "Clusters of 2 Au atoms, by the substrate"], "slab": "The slab was cut from the bulk crystal, with five atomic planes. Its lowest layers are held at the bulk's places, and their cut bonds are capped with H. Its top was annealed with the learned potential PET-MAD-S 1.6, and r²SCAN+rVV10 then chose among several forms. Its cell has 123 atoms. This is the cleaved face, whose threefold Si and twofold N atoms have states in the gap. The crystal's own narrow channels run straight through the slab, to its held back. So a structure in which the slab's atoms have moved far can count some of that gain as binding.", "method": "Plane-wave PAW DFT, with a dipole correction, a 2×2 k-mesh and 0.03 eV of Gaussian smearing, from which the energies are extrapolated to none. r²SCAN+rVV10 (cutoff 510 eV) chose the structures. PBEsol (510 eV) and rev-vdW-DF2 (510 eV) relaxed those again wherever they give a value, with no wider search. All are on r²SCAN+rVV10's lattice. HSE06+D3(BJ) (510 eV) gives single points on r²SCAN+rVV10's structures. In the DFT code each final energy had a search for lower electronic states with collinear spins, which doesn't try every magnetic order. There is no spin–orbit, zero-point or thermal term, and no vibrations were calculated. The free atom is in each method's lowest state, which needn't be the real atom's.", "search": "The learned potentials PET-MAD-S v1.6.0 and PET-OMat-S v1.0.0 (with D3) and a third one relaxed 350 random, grown and altered starts, and any that split or came within 4.3 Å of its periodic image was dropped. r²SCAN+rVV10 at 450 eV on a 1×1 k-mesh shifted off Γ began to relax 11 of their low structures, and went on with 5, of which 3 had the full settings. A potential also chose some of the relaxations' steps, but every structure here ends on DFT's own forces (at most 0.06 eV/Å, or 0.08 in the other relaxed methods). In PBEsol the lone adatom is a lower one, at another site or spin than the one that is printed, from a separate search for its diffusion in the same cell. The clusters had no such search, so that is left out of the agreement on the binding's sign.", "definitions": "A cluster is heaped if an atom sits on top of others, or stands over 1.2 Å above one and clearly further from the slab, so an upright one counts. Any other is called flat, and can be tilted, puckered or even three-dimensional. Either may be a saddle. One under which a bond of the slab has parted counts apart, as reacted. Reactions, alloying and defects weren't searched for. But for their difference, the energies are of the lower of flat and heaped, and a positive binding is a gain.", "known_errors": "This method missed our own marks against measurements. In r²SCAN+rVV10, dimers' binding on metals had a median error of 47% (0.09 eV; always guessing the measured median gives 34%), too strong in 6 of 14, with the right sign in 10 of 11 changes over 0.1 eV. Lone atoms' binding, nearly all on metals, had a median error of 26% (0.53 eV; always guessing the measured median gives 15%), too strong in 21 of 26, with the right sign in 48 of 62 changes over 0.1 eV. Whether the flat cluster of six is the lower gave the observed wetting in 50 of 59 pairs, and wrongly said 'wets' in 9 and 'does not wet' in 0, while guessing that metals alone are wetted gets 50. No nitride, silica or passivated face was among these. A search of twice the effort from another seed, on 25 random pairs of this sort, ended over 0.1 eV lower for 8 of 129 structures and as much higher for 1 (by at most 1.2 eV, or 11% of that one's binding against free atoms). It found 6 forms that the first hadn't, and missed 3. With a denser mesh (and a metal one layer thicker) or a wider sheet, the binding per atom of 12 clusters of four against free atoms moved by at most 0.09 eV (2%). Heaped less flat moved by at most 0.11 eV (10% of its mean size), but for one case whose new search missed the lowest heap, by 2.0 eV.", "note": "Its flat form's atoms differ in height by 1.1 Å, so that form isn't a level layer.", "energies_eV": {"heaped less flat, for the whole cluster (positive if flat is lower)": {"r²SCAN+rVV10": 0.82, "PBEsol": 0.85, "rev-vdW-DF2": 0.68, "HSE06+D3(BJ)": 0.76}, "binding per atom, against lone adatoms": {"r²SCAN+rVV10": 0.5, "PBEsol": 0.42, "rev-vdW-DF2": 0.5, "HSE06+D3(BJ)": 0.54}, "binding of the last atom, against a lone adatom": {"r²SCAN+rVV10": 1.01, "PBEsol": 0.84, "rev-vdW-DF2": 1.0, "HSE06+D3(BJ)": 1.08}, "energy per atom over the bulk metal": {"r²SCAN+rVV10": 0.53, "PBEsol": 0.46, "rev-vdW-DF2": 0.4}, "binding per atom, against free atoms": {"r²SCAN+rVV10": 3.29, "PBEsol": 3.27, "rev-vdW-DF2": 2.97, "HSE06+D3(BJ)": 3.04}}, "agreement_on_the_sign": {"heaped less flat, for the whole cluster (positive if flat is lower)": "all 4 methods agree", "binding per atom, against lone adatoms": "all 3 methods agree"}, "structures_in_r²SCAN+rVV10": {"surface_cell_ang": [[13.16, 0.0], [-6.58, 11.4]], "flat": {"shape": "a line", "raised_atoms": 0, "distances_between_neighbours_ang": [2.81], "each_atom's_nearest_in_the_slab_ang": ["Si 2.27", "N 2.18, N 2.29, Si 2.32"], "heights_over_the_clean_slab's_highest_atom_but_H_ang": [1.61, 0.54], "largest_move_of_a_slab_atom_but_H_ang": 0.34, "bader_charge_e": -0.47, "atoms'_Hirshfeld_moments_muB": [0.0, 0.0], "moment_of_the_cell_muB": 0.0, "highest_filled_and_lowest_empty_level_on_the_mesh_from_the_vacuum_eV": [-5.68, -3.8], "binding_within_the_cluster_lifted_off_and_frozen_eV": 2.02, "binding_of_that_frozen_cluster_to_the_slab_eV": 4.55, "distance_to_its_periodic_image_ang": 10.7, "atoms_from_its_middle_ang": ["Au -0.89 0.95 0.54", "Au 0.89 -0.95 -0.54"], "nearest_slab_atoms_ang": ["N -1.01 -1.68 -1.31", "Si -1.73 -0.16 -1.26", "N 3.03 -1.26 -1.28", "Si 2.14 -2.66 -1.47", "N 0.69 2.18 -1.34", "N 1.11 -2.82 -2.83", "Si -0.63 -2.54 -2.74", "N -1.34 0.71 -2.74", "N -3.51 -0.32 -1.09"]}, "heaped": {"shape": "a line", "raised_atoms": 1, "distances_between_neighbours_ang": [2.48], "each_atom's_nearest_in_the_slab_ang": ["Si 3.05, N 3.19", "N 2.09, Si 2.37"], "heights_over_the_clean_slab's_highest_atom_but_H_ang": [2.8, 1.23], "largest_move_of_a_slab_atom_but_H_ang": 0.3, "bader_charge_e": -0.16, "atoms'_Hirshfeld_moments_muB": [0.0, 0.0], "moment_of_the_cell_muB": 0.0, "highest_filled_and_lowest_empty_level_on_the_mesh_from_the_vacuum_eV": [-5.83, -3.81], "binding_within_the_cluster_lifted_off_and_frozen_eV": 2.47, "binding_of_that_frozen_cluster_to_the_slab_eV": 3.28, "distance_to_its_periodic_image_ang": 11.5, "atoms_from_its_middle_ang": ["Au 0.90 -0.33 0.78", "Au -0.90 0.33 -0.78"], "nearest_slab_atoms_ang": ["N -2.24 0.96 -2.26", "Si 0.96 0.09 -2.23", "Si -1.74 0.11 -3.69", "N -0.03 -0.07 -3.70", "N 1.91 -1.43 -2.04", "N 1.93 1.39 -2.24"]}}, "states_in_HSE06+D3(BJ)": {"flat": {"moment_of_the_cell_muB": 0.0, "highest_filled_and_lowest_empty_level_on_the_mesh_from_the_vacuum_eV": [-5.95, -3.39]}, "heaped": {"moment_of_the_cell_muB": 0.0, "highest_filled_and_lowest_empty_level_on_the_mesh_from_the_vacuum_eV": [-6.29, -3.45]}, "clean slab": {"band_edges_from_the_vacuum_on_a_3x3_mesh_through_Gamma_eV": [-6.75, -3.02]}, "D3's_part_of_heaped_less_flat_which_can_jump_with_coordination_eV": 0.25}, "lone_adatom": {"binding_against_the_free_atom_eV": {"r²SCAN+rVV10": 2.78, "PBEsol": 2.85, "rev-vdW-DF2": 2.47, "HSE06+D3(BJ)": 2.5}, "in_r²SCAN+rVV10": {"each_atom's_nearest_in_the_slab_ang": ["N 2.17, Si 2.33"], "heights_over_the_clean_slab's_highest_atom_but_H_ang": [1.24], "largest_move_of_a_slab_atom_but_H_ang": 0.28, "bader_charge_e": -0.19, "atoms'_Hirshfeld_moments_muB": [0.6], "moment_of_the_cell_muB": 1.0, "highest_filled_and_lowest_empty_level_on_the_mesh_from_the_vacuum_eV": [-5.78, -4.74]}}, "free_atom's_unpaired_electrons": {"r²SCAN+rVV10": 1.0, "PBEsol": 1.0, "rev-vdW-DF2": 1.0, "HSE06+D3(BJ)": 1.0}, "bulk_metal_cohesive_energy_eV": {"r²SCAN+rVV10": 3.82, "PBEsol": 3.73, "rev-vdW-DF2": 3.37}, "clean_slab_in_r²SCAN+rVV10": {"band_edges_from_the_vacuum_on_a_3x3_mesh_through_Gamma_eV": [-6.19, -3.34]}, "run_times": ["relaxations with a learned potential, and not DFT, 5 runs (124 to 125 atoms): 1 to 12 s each on one shared H100.", "search for a cluster's structures on the learned potential PET-MAD-S v1.6.0, 2 runs (124 to 125 atoms): 399 to 749 s each on 8 vCPUs (AMD EPYC, Intel Xeon).", "search for a cluster's structures on the learned potential PET-OMat-S v1.0.0, 2 runs (124 to 125 atoms): 140 to 298 s each on 8 vCPUs (Intel Xeon).", "r²SCAN+rVV10 points of a first look at a cluster, in the DFT code, 11 runs (124 to 125 atoms): 73 to 290 s each on 8 vCPUs (AMD EPYC, Intel Xeon).", "r²SCAN+rVV10 points of a first look at a cluster (first steps chosen on PET-MAD-S v1.6.0, corrected to them), in the DFT code, 3 runs (124 to 125 atoms): 87 to 641 s each on 8 vCPUs (AMD EPYC, Intel Xeon).", "r²SCAN+rVV10 points of a first look at a cluster (first steps chosen on PET-OMat-S v1.0.0, corrected to them), in the DFT code, 5 runs (124 to 125 atoms): 98 to 395 s each on 8 vCPUs (AMD EPYC, AMD EPYC 9755, Intel Xeon).", "r²SCAN+rVV10 points that relax a cluster, in the DFT code, 5 runs (124 to 125 atoms): 25 to 331 s each on 8 vCPUs (AMD EPYC, Intel Xeon).", "r²SCAN+rVV10 points that relax a cluster (first steps chosen on PET-OMat-S v1.0.0, corrected to them), in the DFT code, 3 runs (124 to 125 atoms): 53 to 190 s each on 8 vCPUs (AMD EPYC, Intel Xeon).", "r²SCAN+rVV10 points that relax a cluster, with the search for lower states, in the DFT code, 3 runs (124 to 125 atoms): 205 to 295 s each on 16 vCPUs (AMD EPYC).", "r²SCAN+rVV10 points that relax a cluster, with the search for lower states (first steps chosen on PET-OMat-S v1.0.0, corrected to them), in the DFT code, 2 runs (124 to 125 atoms): 303 to 507 s each on 16 vCPUs (Intel Xeon, Intel Xeon 6975P-C).", "PBEsol points that relax a cluster, with the search for lower states, in the DFT code, 2 runs (125 atoms): 148 to 184 s each on 16 vCPUs (Intel Xeon).", "rev-vdW-DF2 points that relax a cluster, with the search for lower states, in the DFT code, 2 runs (125 atoms): 118 to 352 s each on 16 vCPUs (AMD EPYC 9755, AMD EPYC 9R45).", "HSE06+D3(BJ) single point of a cluster on its slab, with the search for lower states, in the DFT code, 3 runs (124 to 125 atoms): 660 to 991 s each on 32 vCPUs (AMD EPYC, Intel Xeon).", "r²SCAN+rVV10 single points of a cluster lifted off its slab, with the search for lower states, in the DFT code, 2 runs (2 atoms): 73 to 124 s each on 8 vCPUs (AMD EPYC 9755, Intel Xeon).", "r²SCAN+rVV10 relaxation of a clean slab (123 atoms): 102 s on 16 vCPUs (AMD EPYC).", "test of whether clusters break a slab's bonds, on the learned potential PET-MAD-S v1.6.0 (127 atoms): 278 s on 4 vCPUs (AMD EPYC).", "test of whether clusters break a slab's bonds, on the learned potential PET-OMat-S v1.0.0 (127 atoms): 135 s on 4 vCPUs (AMD EPYC).", "drawing of a cluster's random starts, 14 runs (124 to 129 atoms): 2 to 3 s each on 4 vCPUs (AMD EPYC, Intel Xeon).", "r²SCAN+rVV10 points that relax a cluster (first steps chosen on PET-MAD-S v1.6.0, corrected to them), in the DFT code (124 atoms): 974 s on 8 vCPUs (Intel Xeon).", "PBEsol relaxation of a clean slab, 2 runs (123 atoms): 16 to 69 s each on 16 vCPUs (AMD EPYC).", "PBEsol points that relax a cluster, with the search for lower states (first steps chosen on PET-OMat-S v1.0.0, corrected to them), in the DFT code (124 atoms): 140 s on 16 vCPUs (AMD EPYC).", "rev-vdW-DF2 relaxation of a clean slab, 2 runs (123 atoms): 26 to 96 s each on 16 vCPUs (AMD EPYC).", "rev-vdW-DF2 points that relax a cluster, with the search for lower states (first steps chosen on PET-OMat-S v1.0.0, corrected to them), in the DFT code (124 atoms): 273 s on 16 vCPUs (Intel Xeon).", "r²SCAN+rVV10 single point of a clean slab, with the search for lower states, in the DFT code (123 atoms): 106 s on 16 vCPUs (AMD EPYC).", "r²SCAN+rVV10 states of a free atom in the DFT code (1 atoms): 33 s on 8 vCPUs (AMD EPYC).", "r²SCAN+rVV10 relaxation of a bulk metal in the DFT code (1 atoms): 11 s on 8 vCPUs (AMD EPYC).", "r²SCAN+rVV10 single point of a clean slab, for its band edges, in the DFT code (123 atoms): 8 s on one H200.", "PBEsol single point of a clean slab, with the search for lower states, in the DFT code (123 atoms): 71 s on 16 vCPUs (AMD EPYC).", "PBEsol states of a free atom in the DFT code (1 atoms): 11 s on 8 vCPUs (AMD EPYC).", "PBEsol relaxation of a bulk metal in the DFT code (1 atoms): 8 s on 8 vCPUs (AMD EPYC).", "rev-vdW-DF2 single point of a clean slab, with the search for lower states, in the DFT code (123 atoms): 98 s on 16 vCPUs (AMD EPYC).", "rev-vdW-DF2 states of a free atom in the DFT code (1 atoms): 26 s on 8 vCPUs (AMD EPYC).", "rev-vdW-DF2 relaxation of a bulk metal in the DFT code (1 atoms): 9 s on 8 vCPUs (AMD EPYC).", "HSE06+D3(BJ) single point of a clean slab, with the search for lower states, in the DFT code (123 atoms): 38 s on one H100.", "HSE06+D3(BJ) states of a free atom in the DFT code (1 atoms): 36 s on 8 vCPUs (AMD EPYC).", "HSE06+D3(BJ) single point of a clean slab, for its band edges, in the DFT code (123 atoms): 11 s on one H100."]}